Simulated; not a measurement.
{"material": "I-42d CdSnAs₂(100) on I-42d AgGaSe₂(101)", "family": "junctions of semiconductors and insulators", "design": {"substrate": "AgGaSe2", "film": "CdSnAs2", "fit": 1}, "method": "One abrupt interface between two stoichiometric slabs in vacuum, at 0 K, with the film strained to the substrate. Indices are on the axes of each space group's standard setting. Each crystal was relaxed beforehand in r²SCAN+rVV10 in VASP. The learned potential PET-MAD ranked its faces and endings, and with D3 chose the arrangement, and but for magnetic metals and some other magnets set the film's thinning and inner displacements and each slab's far face, which DFT holds as they are. r²SCAN+rVV10 in our DFT code (PAW, 480 eV, dipole correction) relaxed up to 6 Å on each side of the interface, and the same atoms of each slab alone, for up to three pairs of endings. The values are those of the pair with the highest work of separation less the cost of its two cuts, which is the potential's less what the bare slabs gain in DFT. Band edges are those of the unstrained bulk crystals in HSE06, plus any spin–orbit shift from r²SCAN in VASP, lined up by the atoms' potentials in each slab's middle, and followed to the interface along any field there.", "check_against_measurements": {"summary": "The valence offsets were compared with published measurements on 103 pairs, whatever face was measured, and the conduction offsets on 40, many of them derived from measured gaps. They were 0.91 and 0.93 eV off (root mean square). Half of the valence offsets were within 0.38 eV, but 19 missed by over 1 eV, and the worst by 3.9 eV. Sorted afterwards, those with a face that is said to be made neutral by a partly filled plane, or with a warning of a field, did no better than predicting no change, and those with a gap of over 6 eV were about 1.2 eV off. The work and the dipole are unchecked. About a fifth of the library was added after this comparison: most of its magnets, ordered alloys and semimetals, every crystal of over 24 atoms, and those with Pr, Nd or a noble gas.", "properties": {"valence offset": {"bar": "missed, with a mean error in a change of 0.92 eV, against a bar of 0.35 and 1.76 for predicting no change", "least_change_taken_as_resolved": "0.95 eV"}, "conduction offset": {"bar": "missed, with a mean error in a change of 0.70 eV, against a bar of 0.35 and 1.42 for predicting no change", "least_change_taken_as_resolved": "0.95 eV"}}}, "warnings": ["Nothing tests how far the two crystals would react in time, or whether this interface could be grown. Other faces, endings or oxygen contents can give very different values."], "caution": "Some of these results are doubtful; see the notes after them.", "substrate": {"formula": "AgGaSe2", "space_group": "I-42d", "lattice_lengths_A": [5.982, 5.982, 10.955], "face": "(101)", "cells_in_the_ending": 1, "outer_planes_before_relaxing": "Se, Ga at 0.5 Å, Se at 1.2 Å, Ga at 1.8 Å", "on_the_relaxed_bare_face": "each element's outermost atom lies at a depth of 0.0 Å for Se, 1.1 Å for Ga and 3.0 Å for Ag", "hse06_gap_eV": 1.39, "r2scan_rvv10_gap_without_spin_orbit_coupling_eV": 0.83, "spin_orbit_coupling_included": true, "bare_ionisation_energy_eV": 5.99, "bare_electron_affinity_eV": 4.6}, "film": {"formula": "CdSnAs2", "space_group": "I-42d", "lattice_lengths_A": [6.121, 6.121, 11.989], "face": "(100)", "cells_in_the_ending": 1, "outer_planes_before_relaxing": "As₂, Cd₂Sn₂ at 1.5 Å (the cut goes through a plane of As₄, and leaves it partly filled, with As₂)", "on_the_relaxed_bare_face": "each element's outermost atom lies at a depth of 0.0 Å for As, 1.6 Å for Sn and 1.7 Å for Cd", "note": "The lattice lengths are the unstrained crystal's, and the bare levels the strained film's.", "hse06_gap_eV": 0.19, "r2scan_rvv10_gap_without_spin_orbit_coupling_eV": 0.05, "spin_orbit_coupling_included": true, "bare_ionisation_energy_eV": 4.97, "bare_electron_affinity_eV": 4.78}, "fit": "1 cell of CdSnAs₂(100) on 2 of AgGaSe₂(101), with [010] along [010], in 74.7 Å² and 144 atoms; the film is strained by +4.1% and −2.3% in the plane and −1.0% along its normal", "values": {"valence_offset_eV": 0.21, "conduction_offset_eV": -0.99, "work_of_separation_J_per_m2": 0.62, "shortest_distance_across_A": 2.4, "interface_dipole_eV": -0.81, "alignment": "straddling (type I), with the lower conduction edge in CdSnAs₂ and the higher valence edge in CdSnAs₂"}, "standard_errors": {"work_of_separation_J_per_m2": 0.06, "valence_offset_eV": 0.26, "conduction_offset_eV": 0.26, "interface_dipole_eV": 0.33, "shortest_distance_across_A": 0.01}, "definitions": {"valence_offset_eV": "The film's valence edge less the substrate's.", "conduction_offset_eV": "The film's conduction edge less the substrate's.", "work_of_separation_J_per_m2": "The energy to part the interface into two relaxed slabs, with the film still strained.", "shortest_distance_across_A": "The shortest distance between an atom of the substrate and one of the film.", "interface_dipole_eV": "How far joining raises the film's levels against the substrate's, from where a common vacuum level puts them.", "standard_errors": "Rough allowances for tied endings, a field in a slab, charge in r²SCAN's bands or a semimetal's gap on the k-mesh. They aren't statistical, and leave out the method's own error."}, "search": ["the learned potential PET-MAD, with D3's dispersion, relaxed 64 placings of 2 pairs of endings, and has a work of separation of 0.59 J/m² for this one", "AgGaSe₂ ends, before relaxing and in one cell of its face, in Se, Ga at 0.5 Å, Se at 1.2 Å, Ga at 1.8 Å", "CdSnAs₂ ends, before relaxing and in one cell of its face, in As₂, Cd₂Sn₂ at 1.5 Å (the cut goes through a plane of As₄, and leaves it partly filled, with As₂)"], "other_endings": ["in the same DFT with AgGaSe₂ ending in Ag, Se at 0.7 Å, Ag at 1.3 Å, Se at 2.1 Å, which ranks 0.11 J/m² behind: valence offset +0.53 eV, conduction offset −0.67 eV, dipole −0.28 eV and work of separation 0.50 J/m², with a bare ionisation energy of 5.78 eV for AgGaSe₂ and As–Se nearest across (its joined cell's furthest atom, of Ag, moved 0.88 Å; less sure, for next to no gap in the joined cell)", "another pair of endings ties with the first, in this ranking or in the potential's alone, so its values could have come first"], "bonding": "shortest distance across 2.40 Å (As–Ga, the film's atom first); contacts within 1.17 times their covalent radii and 0.7 Å of both atoms' shortest: As–Ga 1.3 per nm² at 2.40 Å, Cd–Ga 1.3 per nm² at 2.57 Å, Sn–Se 1.3 per nm² at 2.69 Å, Cd–Se 1.3 per nm² at 2.86 Å", "structure": {"cell_A": [[5.982, 0.0, 0.0], [0.0, 12.482, 0.0], [0.0, 0.0, 64.0]], "symbols": "Ag Se Ag Se Ga Se Ga Se Ag Se Ag Se Ga Se Ga Se Ag Se Ag Se Ga Se Ga Se Ag Se Ag Se Ga Se Ga Se Ag Se Ag Se Ga Se Ga Se Ag Se Ag Se Ga Se Ga Se Ag Se Ag Se Ga Se Ga Se Ag Se Ag Se Ga Se Ga Se Ag Se Ag Se Ga Se Ga Se Ag Se Ag Se Ga Se Ga Se As As Cd Cd Sn Sn As As As As Cd Cd Sn Sn As As As As Cd Cd Sn Sn As As As As Cd Cd Sn Sn As As As As Cd Cd Sn Sn As As As As Cd Cd Sn Sn As As As As Cd Cd Sn Sn As As As As Cd Cd Sn Sn As As", "substrate_atoms": 80, "positions_from_the_learned_potential_A": [[2.8, 4.95, 7.61], [3.88, 0.16, 7.07], [5.67, 1.47, 8.4], [4.62, 3.88, 8.89], [0.08, 5.86, 9.23], [1.71, 1.49, 10.0], [3.0, 3.44, 10.64], [1.49, 5.26, 11.13], [5.98, 1.02, 11.95], [4.3, 2.93, 12.6], [5.98, 4.85, 13.26], [1.5, 0.62, 14.08], [2.99, 2.45, 14.57], [1.68, 4.37, 15.23], [5.98, 0.05, 15.88], [4.49, 1.88, 16.38], [5.98, 3.88, 17.2], [4.3, 5.8, 17.85], [2.99, 1.48, 18.51], [1.5, 3.49, 19.33], [2.99, 5.32, 19.82], [4.67, 0.99, 20.48], [5.98, 2.91, 21.13], [4.49, 4.74, 21.63], [2.99, 0.51, 22.45], [1.31, 2.43, 23.1], [2.99, 4.34, 23.76], [4.49, 0.11, 24.58], [5.98, 1.94, 25.07], [4.67, 3.86, 25.73], [5.98, 5.78, 26.38], [1.5, 1.37, 26.88], [3.0, 3.35, 27.66], [1.35, 5.25, 28.38], [0.15, 1.16, 29.18], [4.38, 3.02, 29.86], [0.03, 4.74, 30.35], [1.65, 0.42, 31.3], [3.29, 2.2, 31.95], [1.12, 3.79, 32.44], [5.79, 11.19, 7.61], [0.89, 6.4, 7.07], [2.68, 7.71, 8.4], [1.63, 10.12, 8.89], [3.07, 12.1, 9.23], [4.7, 7.73, 10.0], [0.01, 9.68, 10.64], [4.48, 11.5, 11.13], [2.99, 7.26, 11.95], [1.31, 9.18, 12.6], [2.99, 11.09, 13.26], [4.49, 6.86, 14.08], [5.98, 8.69, 14.57], [4.67, 10.61, 15.23], [2.99, 6.29, 15.88], [1.5, 8.12, 16.38], [2.99, 10.12, 17.2], [1.31, 12.04, 17.85], [5.98, 7.72, 18.51], [4.49, 9.73, 19.33], [5.98, 11.56, 19.82], [1.68, 7.23, 20.48], [2.99, 9.15, 21.13], [1.5, 10.98, 21.63], [5.98, 6.75, 22.45], [4.3, 8.67, 23.1], [5.98, 10.59, 23.76], [1.5, 6.35, 24.58], [2.99, 8.18, 25.07], [1.68, 10.1, 25.73], [2.99, 12.02, 26.38], [4.49, 7.61, 26.88], [5.72, 9.8, 27.53], [4.3, 11.8, 28.35], [3.09, 7.12, 29.11], [1.56, 9.28, 29.4], [2.89, 11.12, 30.18], [4.89, 6.74, 30.98], [0.02, 8.92, 31.17], [4.44, 10.62, 31.85], [5.91, 2.87, 56.93], [4.15, 1.15, 56.81], [5.29, 4.79, 55.22], [1.27, 9.39, 54.97], [5.38, 11.63, 55.36], [1.96, 2.08, 55.33], [0.5, 0.74, 53.62], [3.52, 10.26, 53.96], [3.23, 3.9, 53.9], [0.36, 7.01, 54.04], [1.99, 11.59, 52.28], [4.8, 2.36, 52.38], [1.84, 5.49, 52.39], [4.81, 8.55, 52.43], [3.37, 6.99, 50.88], [0.4, 3.87, 50.86], [0.37, 10.11, 50.86], [3.37, 0.75, 50.83], [4.87, 5.43, 49.35], [1.87, 8.54, 49.34], [4.87, 11.67, 49.34], [1.88, 2.31, 49.34], [0.38, 0.75, 47.85], [3.39, 10.11, 47.83], [3.36, 3.87, 47.83], [0.38, 6.99, 47.81], [1.88, 11.67, 46.32], [4.87, 2.3, 46.31], [1.88, 5.43, 46.31], [4.87, 8.56, 46.31], [3.37, 6.99, 44.82], [0.4, 3.87, 44.8], [0.37, 10.11, 44.8], [3.37, 0.75, 44.78], [4.87, 5.43, 43.29], [1.87, 8.54, 43.28], [4.87, 11.67, 43.28], [1.88, 2.31, 43.28], [0.38, 0.75, 41.79], [3.39, 10.11, 41.77], [3.36, 3.87, 41.77], [0.38, 6.99, 41.75], [1.88, 11.67, 40.26], [4.87, 2.3, 40.25], [1.88, 5.43, 40.25], [4.87, 8.56, 40.26], [3.37, 6.99, 38.77], [0.4, 3.87, 38.74], [0.37, 10.11, 38.74], [3.37, 0.75, 38.72], [4.68, 5.25, 37.37], [1.89, 8.58, 37.2], [4.92, 11.72, 37.22], [1.86, 2.3, 37.18], [0.41, 0.76, 35.56], [3.38, 10.28, 35.72], [3.37, 3.83, 35.65], [0.26, 6.79, 36.01], [1.84, 11.67, 33.88], [4.84, 2.23, 34.01], [1.86, 5.54, 34.34], [4.83, 8.43, 34.56], [2.85, 7.56, 32.93], [1.05, 9.18, 33.32]], "relaxed_positions_A": [[2.8, 4.95, 7.61], [3.88, 0.16, 7.07], [5.67, 1.47, 8.4], [4.62, 3.88, 8.89], [0.08, 5.86, 9.23], [1.71, 1.49, 10.0], [3.0, 3.44, 10.64], [1.49, 5.26, 11.13], [5.98, 1.02, 11.95], [4.3, 2.93, 12.6], [5.98, 4.85, 13.26], [1.5, 0.62, 14.08], [2.99, 2.45, 14.57], [1.68, 4.37, 15.23], [5.98, 0.05, 15.88], [4.49, 1.88, 16.38], [5.98, 3.88, 17.2], [4.3, 5.8, 17.85], [2.99, 1.48, 18.51], [1.5, 3.49, 19.33], [2.99, 5.32, 19.82], [4.67, 0.99, 20.48], [5.98, 2.91, 21.13], [4.49, 4.74, 21.63], [2.99, 0.51, 22.45], [1.31, 2.43, 23.1], [2.99, 4.34, 23.76], [4.49, 0.11, 24.58], [5.98, 1.94, 25.07], [4.67, 3.86, 25.73], [5.98, 5.78, 26.38], [1.5, 1.37, 26.88], [2.99, 3.36, 27.66], [1.35, 5.26, 28.39], [0.14, 1.17, 29.17], [4.38, 3.04, 29.88], [0.04, 4.75, 30.37], [1.64, 0.43, 31.29], [3.3, 2.17, 31.92], [1.11, 3.78, 32.45], [5.79, 11.19, 7.61], [0.89, 6.4, 7.07], [2.68, 7.71, 8.4], [1.63, 10.12, 8.89], [3.07, 12.1, 9.23], [4.7, 7.73, 10.0], [0.01, 9.68, 10.64], [4.48, 11.5, 11.13], [2.99, 7.26, 11.95], [1.31, 9.18, 12.6], [2.99, 11.09, 13.26], [4.49, 6.86, 14.08], [5.98, 8.69, 14.57], [4.67, 10.61, 15.23], [2.99, 6.29, 15.88], [1.5, 8.12, 16.38], [2.99, 10.12, 17.2], [1.31, 12.04, 17.85], [5.98, 7.72, 18.51], [4.49, 9.73, 19.33], [5.98, 11.56, 19.82], [1.68, 7.23, 20.48], [2.99, 9.15, 21.13], [1.5, 10.98, 21.63], [5.98, 6.75, 22.45], [4.3, 8.67, 23.1], [5.98, 10.59, 23.76], [1.5, 6.35, 24.58], [2.99, 8.18, 25.07], [1.68, 10.1, 25.73], [2.99, 12.02, 26.38], [4.49, 7.61, 26.88], [5.72, 9.8, 27.53], [4.3, 11.8, 28.35], [3.1, 7.12, 29.13], [1.56, 9.29, 29.4], [2.9, 11.12, 30.18], [4.89, 6.75, 31.01], [0.03, 8.92, 31.18], [4.46, 10.65, 31.86], [5.93, 2.87, 56.94], [4.17, 1.15, 56.82], [5.31, 4.79, 55.22], [1.28, 9.39, 54.98], [5.4, 11.63, 55.37], [1.98, 2.08, 55.33], [0.52, 0.74, 53.62], [3.54, 10.26, 53.97], [3.25, 3.9, 53.9], [0.37, 7.01, 54.04], [2.0, 11.59, 52.28], [4.82, 2.36, 52.38], [1.86, 5.49, 52.39], [4.83, 8.55, 52.43], [3.39, 6.99, 50.89], [0.41, 3.87, 50.87], [0.38, 10.11, 50.86], [3.38, 0.75, 50.84], [4.88, 5.43, 49.35], [1.89, 8.54, 49.35], [4.89, 11.67, 49.35], [1.89, 2.31, 49.35], [0.4, 0.75, 47.86], [3.4, 10.11, 47.84], [3.37, 3.87, 47.83], [0.39, 6.99, 47.81], [1.89, 11.67, 46.32], [4.88, 2.3, 46.32], [1.89, 5.43, 46.32], [4.88, 8.56, 46.32], [3.39, 6.99, 44.83], [0.41, 3.87, 44.81], [0.38, 10.11, 44.8], [3.38, 0.75, 44.78], [4.88, 5.43, 43.29], [1.89, 8.54, 43.29], [4.89, 11.67, 43.29], [1.89, 2.31, 43.29], [0.4, 0.75, 41.8], [3.4, 10.11, 41.78], [3.37, 3.87, 41.77], [0.39, 6.99, 41.75], [1.89, 11.67, 40.26], [4.88, 2.3, 40.26], [1.89, 5.43, 40.26], [4.88, 8.56, 40.26], [3.39, 6.99, 38.77], [0.41, 3.87, 38.75], [0.38, 10.11, 38.74], [3.38, 0.75, 38.72], [4.68, 5.23, 37.37], [1.89, 8.57, 37.19], [4.93, 11.72, 37.22], [1.88, 2.3, 37.18], [0.43, 0.74, 35.58], [3.38, 10.28, 35.74], [3.38, 3.81, 35.63], [0.26, 6.77, 36.02], [1.87, 11.67, 33.85], [4.84, 2.18, 33.98], [1.87, 5.55, 34.33], [4.83, 8.44, 34.58], [2.86, 7.58, 32.95], [1.05, 9.19, 33.34]], "largest_force_eV_per_A": 0.019}, "notes_on_the_results": {"known_limit": "Our DFT code often warns that a k-mesh, which is shifted off Γ, lacks the crystal's symmetry. For 107 bulk crystals with that warning, the HSE06 gaps were within 0.1 eV of VASP's. Its effect on the slabs is untested. ", "warnings": ["CdSnAs₂'s bare levels, and so the dipole, are those of its partly filled plane, and may be far from a real surface's. So may the line-up, where the crystals hardly bond.", "r²SCAN inverts CdSnAs₂'s bands, at least with spin–orbit coupling, so its shifts are those of its p and s levels at Γ, which were told apart once beforehand. Its edges are less sure for that.", "In r²SCAN's narrower gaps the two crystals' bands overlap, so charge that passes between them may make the offsets too small.", "The joined cell has rearranged, moving an atom of As in CdSnAs₂ by 1.3 Å, and another search could end elsewhere."]}, "run_times": ["structure search with the learned potential PET-MAD and D3 (144 atoms): 340 s on 16 vCPUs (AMD EPYC).", "r²SCAN+rVV10 potentials and edges of a bulk crystal in our DFT code, 2 runs (8 atoms): 7 s each on 16 vCPUs (AMD EPYC, Intel Xeon).", "HSE06 band edges of a bulk crystal in our DFT code, 2 runs (8 atoms): 13 to 15 s each on 16 vCPUs (AMD EPYC).", "r²SCAN+rVV10 relaxation of a slab in our DFT code, 5 runs (64 to 144 atoms): 75 to 1,266 s each on 16 vCPUs (AMD EPYC, Intel Xeon).", "r²SCAN+rVV10 single point of a slab in our DFT code, 5 runs (64 to 144 atoms): 79 to 536 s each on 16 vCPUs (Intel Xeon)."]}